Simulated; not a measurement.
{"series": "The (111) films of Mo (bcc), with Cl on the upper face", "what_changes": "the thickness", "about": "These values are gathered from the members' own records, and the series may have further members that aren't given here. A pair of members is compared in the methods that have both. The methods disagree on it if two put it in opposite orders, each by more than any stated margin, and it's otherwise too close to tell if one is within that margin. Signs are counted likewise. A percentage is null where the mean size is within the margin. Agreement between methods doesn't show that they're right.", "quantities": [{"quantity": "the ballistic conductance per area along [10-1], in 1/(fΩ m²)", "methods_and_checks": ["Plane-wave DFT in VASP, for perfect, free-standing cuts through the crystal, relaxed in r²SCAN, and scaled to each other method's lattice. The cover has one atom in each repeat of the bare film, or 5.8 per nm². It's perfectly ordered, so it changes the bands but scatters nothing. Its atoms lie 4.5 Å apart, in rows that are 3.9 Å apart and run at 60° to [10-1] and 30° to [1-21]. Sizes are nominal. The ballistic conductance counts the open channels at 300 K, and isn't a resistivity. It hasn't been checked against measurements."], "members": [{"member": "0.73 nm, of Mo8Cl", "r²SCAN": 0.586, "PBEsol": 0.577, "RPBE": 0.584}, {"member": "1.18 nm, of Mo13Cl", "r²SCAN": 0.414, "PBEsol": 0.451, "RPBE": 0.42}], "agreement": {"margin": 0.03, "all methods": {"on_each_member's_sign": {"agree": 2, "disagree": 0}, "on_each_pair's_order": {"agree": 1, "disagree": 0}}, "PBEsol against r²SCAN": {"on_each_member's_sign": {"agree": 2, "disagree": 0}, "on_each_pair's_order": {"agree": 1, "disagree": 0}, "mean_difference": 0.014, "mean_absolute_difference_as_percent_of_the_mean_size": 4.6, "mean_absolute_difference_in_changes_between_members_as_percent_of_their_mean_size": 26.7}, "RPBE against r²SCAN": {"on_each_member's_sign": {"agree": 2, "disagree": 0}, "on_each_pair's_order": {"agree": 1, "disagree": 0}, "mean_difference": 0.002, "mean_absolute_difference_as_percent_of_the_mean_size": 0.8, "mean_absolute_difference_in_changes_between_members_as_percent_of_their_mean_size": 4.7}}}, {"quantity": "the ballistic conductance per area along [1-21], in 1/(fΩ m²)", "methods_and_checks": ["Plane-wave DFT in VASP, for perfect, free-standing cuts through the crystal, relaxed in r²SCAN, and scaled to each other method's lattice. The cover has one atom in each repeat of the bare film, or 5.8 per nm². It's perfectly ordered, so it changes the bands but scatters nothing. Its atoms lie 4.5 Å apart, in rows that are 3.9 Å apart and run at 60° to [10-1] and 30° to [1-21]. Sizes are nominal. The ballistic conductance counts the open channels at 300 K, and isn't a resistivity. It hasn't been checked against measurements."], "members": [{"member": "0.73 nm, of Mo8Cl", "r²SCAN": 0.595, "PBEsol": 0.596, "RPBE": 0.597}, {"member": "1.18 nm, of Mo13Cl", "r²SCAN": 0.419, "PBEsol": 0.448, "RPBE": 0.431}], "agreement": {"margin": 0.04, "all methods": {"on_each_member's_sign": {"agree": 2, "disagree": 0}, "on_each_pair's_order": {"agree": 1, "disagree": 0}}, "PBEsol against r²SCAN": {"on_each_member's_sign": {"agree": 2, "disagree": 0}, "on_each_pair's_order": {"agree": 1, "disagree": 0}, "mean_difference": 0.015, "mean_absolute_difference_as_percent_of_the_mean_size": 3.0, "mean_absolute_difference_in_changes_between_members_as_percent_of_their_mean_size": 15.9}, "RPBE against r²SCAN": {"on_each_member's_sign": {"agree": 2, "disagree": 0}, "on_each_pair's_order": {"agree": 1, "disagree": 0}, "mean_difference": 0.007, "mean_absolute_difference_as_percent_of_the_mean_size": 1.4, "mean_absolute_difference_in_changes_between_members_as_percent_of_their_mean_size": 5.7}}}, {"quantity": "the adsorption energy over half a molecule, in eV", "methods_and_checks": ["Plane-wave DFT in VASP, for perfect, free-standing cuts through the crystal, relaxed in r²SCAN, and scaled to each other method's lattice. The cover has one atom in each repeat of the bare film, or 5.8 per nm². It's perfectly ordered, so it changes the bands but scatters nothing. Its atoms lie 4.5 Å apart, in rows that are 3.9 Å apart and run at 60° to [10-1] and 30° to [1-21]. Sizes are nominal. The ballistic conductance counts the open channels at 300 K, and isn't a resistivity. It hasn't been checked against measurements."], "members": [{"member": "0.73 nm, of Mo8Cl", "r²SCAN": -3.34, "PBEsol": -3.15, "RPBE": -2.79}, {"member": "1.18 nm, of Mo13Cl", "r²SCAN": -3.19, "PBEsol": -2.98, "RPBE": -2.65}], "agreement": {"margin": 0.03, "all methods": {"on_each_member's_sign": {"agree": 2, "disagree": 0}, "on_each_pair's_order": {"agree": 1, "disagree": 0}}, "PBEsol against r²SCAN": {"on_each_member's_sign": {"agree": 2, "disagree": 0}, "on_each_pair's_order": {"agree": 1, "disagree": 0}, "mean_difference": 0.2, "mean_absolute_difference_as_percent_of_the_mean_size": 6.1, "mean_absolute_difference_in_changes_between_members_as_percent_of_their_mean_size": 13.3}, "RPBE against r²SCAN": {"on_each_member's_sign": {"agree": 2, "disagree": 0}, "on_each_pair's_order": {"agree": 1, "disagree": 0}, "mean_difference": 0.545, "mean_absolute_difference_as_percent_of_the_mean_size": 16.7, "mean_absolute_difference_in_changes_between_members_as_percent_of_their_mean_size": 6.7}}}]}